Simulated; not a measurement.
{"formula": "Ce2Ni3AuSn4", "space_group": "P-4m2", "property": "a calculation that gave no result", "of": {"calculation": "a vacancy", "settings": {"element": "Sn"}}, "method": {"name": "a vacancy, for the crystal as relaxed in r²SCAN", "program": "dft"}, "notes": ["The remaining notes are on the crystal's structure and ground state.", "r²SCAN leaves the 4f electron of trivalent Ce at the Fermi level, which can make an insulator a metal. A partly filled 4f shell has several states in r²SCAN, and a calculation can end in one that is up to 0.1 eV per atom above the lowest.", "r²SCAN can give a metal moments that are too large, or that the real one lacks, and can choose the wrong order."], "structure": {"cell": {"a": 4.49, "c": 10.326}, "sites": [["Ce", "2g", 0, 0.5, 0.2484], ["Ni", "1a", 0, 0, 0], ["Ni", "2g", 0, 0.5, 0.619], ["Au", "1b", 0.5, 0.5, 0], ["Sn", "1c", 0.5, 0.5, 0.5], ["Sn", "1d", 0, 0, 0.5], ["Sn", "2g", 0, 0.5, 0.8591]], "relaxed_in": "r²SCAN", "starting_structure": "a guess, made by putting other elements into a known structure and scaling its cell"}, "ground_state": {"method": "r²SCAN", "program": "dft", "energy_above_hull_meV_per_atom": 30, "magnetic_order": "antiferromagnetic"}, "notes_on_the_results": {"notes": ["The calculation didn't finish."]}, "run_times": {"this_calculation": ["The learned potential PET-OMat, relaxations of a supercell with a vacancy (79 atoms, 3 defect positions): 65 s on 16 vCPUs (AMD EPYC).", "r²SCAN relaxation in a fixed cell, unfinished (79 atoms, 16 k-points, spin-polarised): 5.0 h on 16 vCPUs (Intel Xeon).", "r²SCAN single point, 2 runs (20 atoms, spin-polarised): 88 s (64 k-points) and 10 min (500 k-points) on 16 vCPUs (AMD EPYC).", "Together these used 83 vCPU-hours."]}}